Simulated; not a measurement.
{"series": "Mn clusters on Al(111)", "what_changes": "the number of atoms", "about": "These values are gathered from the members' own records, and the series may have further members that aren't given here. A pair of members is compared in the methods that have both. The methods disagree on it if two put it in opposite orders, each by more than any stated margin, and it's otherwise too close to tell if one is within that margin. Signs are counted likewise. A percentage is null where the mean size is within the margin. Agreement between methods doesn't show that they're right.", "quantities": [{"quantity": "binding of the last atom, against a lone adatom, in eV", "methods_and_checks": ["Slab DFT in our DFT code, on the lowest flat and heaped clusters that a search with learned potentials and DFT found. Each semilocal method relaxed those, and any hybrid's or VASP's values are single points. A positive binding is a gain. One that breaks or much stretches a bond of the slab counts as reacted, and is used only where no other was found, or where most clusters react. A cluster is heaped if an atom sits on top of others, or stands over 1.2 Å above one and clearly further from the slab, so an upright one counts. Any other is called flat, and can be tilted, puckered or even three-dimensional. Either may be a saddle. This method missed our own marks against measurements. In r²SCAN+rVV10, dimers' binding on metals had a median error of 47% (0.09 eV; always guessing the measured median gives 34%), too strong in 6 of 14, with the right sign in 10 of 11 changes over 0.1 eV. Lone atoms' binding, nearly all on metals, had a median error of 26% (0.53 eV; always guessing the measured median gives 15%), too strong in 21 of 26, with the right sign in 48 of 62 changes over 0.1 eV. Whether the flat cluster of six is the lower gave the observed wetting in 50 of 59 pairs, and wrongly said 'wets' in 9 and 'does not wet' in 0, while guessing that metals alone are wetted gets 50. No nitride, silica or passivated face was among these. The search can miss a form's lowest cluster, and the slab, its mesh or a sheet's cell can be too small. A search of twice the effort from another seed, on 25 random pairs whose surface mostly stays intact, ended over 0.1 eV lower for 8 of 129 structures and as much higher for 1 (by at most 1.2 eV, or 11% of that one's binding against free atoms). It found 6 forms that the first hadn't, and missed 3. With a denser mesh (and a metal one layer thicker) or a wider sheet, the binding per atom of 12 clusters of four against free atoms moved by at most 0.09 eV (2%). Heaped less flat moved by at most 0.11 eV (10% of its mean size), but for one case whose new search missed the lowest heap, by 2.0 eV."], "members": [{"member": "2 atoms", "note": "A reacted structure lies 0.9 eV lower in r²SCAN+rVV10. Its own record lists doubts.", "r²SCAN+rVV10": 0.44, "RPBE": 0.52, "PBEsol": 0.75}, {"member": "3 atoms", "note": "Its own record lists doubts.", "r²SCAN+rVV10": 0.84, "RPBE": 0.9, "PBEsol": 1.23}, {"member": "4 atoms", "note": "Its own record lists doubts.", "r²SCAN+rVV10": 0.67, "RPBE": 0.6, "PBEsol": 0.74}, {"member": "5 atoms", "note": "Its own record lists doubts.", "r²SCAN+rVV10": 0.74, "RPBE": 0.82, "PBEsol": 1.18}, {"member": "6 atoms", "note": "A reacted structure lies 1.8 eV lower in r²SCAN+rVV10. Its own record lists doubts.", "r²SCAN+rVV10": 0.75, "RPBE": 0.76, "PBEsol": 1.05}], "agreement": {"margin": 0.05, "all methods": {"on_each_member's_sign": {"agree": 5, "disagree": 0}, "on_each_pair's_order": {"agree": 7, "disagree": 0, "too_close_to_tell": 3}}, "RPBE against r²SCAN+rVV10": {"on_each_member's_sign": {"agree": 5, "disagree": 0}, "on_each_pair's_order": {"agree": 9, "disagree": 0, "too_close_to_tell": 1}, "mean_difference": 0.032, "mean_absolute_difference_as_percent_of_the_mean_size": 8.7, "mean_absolute_difference_in_changes_between_members_as_percent_of_their_mean_size": 42.0}, "PBEsol against r²SCAN+rVV10": {"on_each_member's_sign": {"agree": 5, "disagree": 0}, "on_each_pair's_order": {"agree": 7, "disagree": 0, "too_close_to_tell": 3}, "mean_difference": 0.302, "mean_absolute_difference_as_percent_of_the_mean_size": 43.9, "mean_absolute_difference_in_changes_between_members_as_percent_of_their_mean_size": 94.3}}}, {"quantity": "heaped less flat, for the whole cluster (positive if flat is lower), in eV", "methods_and_checks": ["Slab DFT in our DFT code, on the lowest flat and heaped clusters that a search with learned potentials and DFT found. Each semilocal method relaxed those, and any hybrid's or VASP's values are single points. A positive binding is a gain. One that breaks or much stretches a bond of the slab counts as reacted, and is used only where no other was found, or where most clusters react. A cluster is heaped if an atom sits on top of others, or stands over 1.2 Å above one and clearly further from the slab, so an upright one counts. Any other is called flat, and can be tilted, puckered or even three-dimensional. Either may be a saddle. This method missed our own marks against measurements. In r²SCAN+rVV10, dimers' binding on metals had a median error of 47% (0.09 eV; always guessing the measured median gives 34%), too strong in 6 of 14, with the right sign in 10 of 11 changes over 0.1 eV. Lone atoms' binding, nearly all on metals, had a median error of 26% (0.53 eV; always guessing the measured median gives 15%), too strong in 21 of 26, with the right sign in 48 of 62 changes over 0.1 eV. Whether the flat cluster of six is the lower gave the observed wetting in 50 of 59 pairs, and wrongly said 'wets' in 9 and 'does not wet' in 0, while guessing that metals alone are wetted gets 50. No nitride, silica or passivated face was among these. The search can miss a form's lowest cluster, and the slab, its mesh or a sheet's cell can be too small. A search of twice the effort from another seed, on 25 random pairs whose surface mostly stays intact, ended over 0.1 eV lower for 8 of 129 structures and as much higher for 1 (by at most 1.2 eV, or 11% of that one's binding against free atoms). It found 6 forms that the first hadn't, and missed 3. With a denser mesh (and a metal one layer thicker) or a wider sheet, the binding per atom of 12 clusters of four against free atoms moved by at most 0.09 eV (2%). Heaped less flat moved by at most 0.11 eV (10% of its mean size), but for one case whose new search missed the lowest heap, by 2.0 eV."], "members": [{"member": "4 atoms", "note": "Its own record lists doubts.", "r²SCAN+rVV10": 0.88, "RPBE": 0.58, "PBEsol": 0.39}, {"member": "5 atoms", "note": "Its own record lists doubts.", "r²SCAN+rVV10": 0.5, "RPBE": 0.32, "PBEsol": 0.22}, {"member": "6 atoms", "note": "A reacted structure lies 1.8 eV lower in r²SCAN+rVV10. Its own record lists doubts.", "r²SCAN+rVV10": 0.21, "RPBE": 0.25}], "agreement": {"margin": 0.05, "all methods": {"on_each_member's_sign": {"agree": 3, "disagree": 0}, "on_each_pair's_order": {"agree": 3, "disagree": 0}}, "RPBE against r²SCAN+rVV10": {"on_each_member's_sign": {"agree": 3, "disagree": 0}, "on_each_pair's_order": {"agree": 3, "disagree": 0}, "mean_difference": -0.147, "mean_absolute_difference_as_percent_of_the_mean_size": 32.7, "mean_absolute_difference_in_changes_between_members_as_percent_of_their_mean_size": 50.7}, "PBEsol against r²SCAN+rVV10": {"on_each_member's_sign": {"agree": 2, "disagree": 0}, "on_each_pair's_order": {"agree": 1, "disagree": 0}, "mean_difference": -0.385, "mean_absolute_difference_as_percent_of_the_mean_size": 55.8, "mean_absolute_difference_in_changes_between_members_as_percent_of_their_mean_size": 55.3}}}]}